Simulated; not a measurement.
{"material": "P6/mmm YSi₂(11-20) on R-3m KErS₂(0001)", "family": "metals on semiconductors and insulators", "design": {"substrate": "KErS2", "film": "YSi2 P6/mmm", "fit": 1}, "method": "One abrupt interface between two stoichiometric slabs in vacuum, at 0 K, with the film strained to the substrate. Indices are on the axes of each space group's standard setting. Each crystal was relaxed beforehand in r²SCAN+rVV10 in VASP. The learned potential PET-MAD ranked its faces and endings, and with D3 chose the arrangement, and but for magnetic metals and some other magnets set the film's thinning and inner displacements and each slab's far face, which DFT holds as they are. r²SCAN+rVV10 in our DFT code (PAW, 480 eV, dipole correction) relaxed up to 6 Å on each side of the interface, and the same atoms of each slab alone, for up to three pairs of endings. The values are those of the pair with the highest work of separation less the cost of its two cuts, which is the potential's less what the bare slabs gain in DFT. Band edges are those of the unstrained bulk crystals in HSE06, plus any spin–orbit shift from r²SCAN in VASP, lined up by the atoms' potentials in each slab's middle, and followed to the interface along any field there.", "check_against_measurements": {"summary": "The barriers were compared with published measurements on 249 pairs, whatever face was measured and with a pair's two barriers related by its measured gap, and were 0.45 eV off for electrons and 0.53 for holes (root mean square), with the largest misses on wide gaps. Their differences between two substrates under one metal beat predicting none, though for electrons only narrowly without the gaps of over 5 eV, but those between two metals on one substrate didn't: they were 0.44 eV off against 0.38, though 70% of those measured at 0.2 eV or more had the right sign. The works were compared with those of 62 pairs, mostly from liquid drops on ceramics or glass and then raised by 28% (the median by which the solid metals' calculated surface energies exceed their liquids' measured surface tensions), and were 0.76 J/m² too high on average, most of all on nitrides, SiC and diamond, and their differences were worse than predicting none (1.04 against 0.54 J/m²). The dipole is unchecked. Where two metals' barriers were calculated to differ by 0.65 eV or more, the measured difference was typically a third of that, so a ranking of metals is the calculation's, and may not hold in real contacts. The 25 electron barriers that were calculated at 0.6 eV or less, with 1.5 eV or more for holes, were 0.5 eV too low on average. About a fifth of the library was added after this comparison: most of its magnets, ordered alloys and semimetals, every crystal of over 24 atoms, and those with Pr, Nd or a noble gas. Eleven electron barriers with those metals, seven of them Cr's, were then 0.77 eV off, or 0.43 without Cr on BN, which was 2.2 eV too low. Three more were stopped unfinished.", "properties": {"electron barrier": {"bar": "missed, with an error in a change of substrate of 0.63 eV, against a bar of 0.40 and 1.31 for predicting no change", "least_change_taken_as_resolved": "0.65 eV"}, "hole barrier": {"bar": "missed, with an error in a change of substrate of 0.80 eV, against a bar of 0.40 and 1.71 for predicting no change", "least_change_taken_as_resolved": "0.8 eV"}}, "failed": {"a barrier's change between two metals on one substrate": "an error of 0.44 eV, against a bar of 0.40 and 0.38 for predicting no change", "work of separation": "an error in a change of 1.04 J/m², against a bar of 0.45 and 0.54 for predicting no change"}}, "known_limit": "Against measurements of liquid metals on crystals with a gap, this method's works of separation did worse than predicting no change. They are those of ideal, clean faces, and can be many times the measured ones, above all on diamond, SiC and nitrides. Where our DFT code holds a lanthanide's 4f shell in the core, it uses pslibrary's PAW files with an added f projector. That projector was set by agreement with VASP, so a repeat in VASP isn't wholly independent.", "warnings": ["The 4f electrons of Er are held in the core, as for a trivalent atom, by pslibrary's PAW files with an added f projector that was set by agreement with VASP.", "Nothing tests how far the two crystals would react in time, or whether this interface could be grown. Other faces, endings or oxygen contents can give very different values."], "caution": "Some of these results are doubtful; see the notes after them.", "substrate": {"formula": "KErS2", "space_group": "R-3m", "lattice_lengths_A": [3.98, 3.98, 21.797], "face": "(0001)", "cells_in_the_ending": 2, "outer_planes_before_relaxing": "K, S₂ at 2.2 Å", "on_the_relaxed_bare_face": "each element's outermost atom lies at a depth of 0.0 Å for K, 1.8 Å for S and 3.3 Å for Er", "hse06_gap_eV": 3.2, "r2scan_rvv10_gap_without_spin_orbit_coupling_eV": 2.67, "spin_orbit_coupling_included": true, "bare_ionisation_energy_eV": 2.27, "bare_electron_affinity_eV": -0.93}, "film": {"formula": "YSi2", "space_group": "P6/mmm", "lattice_lengths_A": [4.067, 4.067, 3.975], "face": "(11-20)", "cells_in_the_ending": 1, "outer_planes_before_relaxing": "YSi₂, YSi₂ at 2.0 Å", "on_the_relaxed_bare_face": "each element's outermost atom lies at a depth of 0.0 Å for Si and 0.3 Å for Y", "note": "The lattice lengths are the unstrained crystal's, and the bare levels the strained film's.", "bare_work_function_eV": 3.79}, "fit": "1 cell of YSi₂(11-20) on 2 of KErS₂(0001), with [0001] along [11-20], in 27.4 Å² and 42 atoms; the film is strained by +0.1% and −2.1% in the plane and +1.8% along its normal", "values": {"electron_barrier_eV": 2.85, "hole_barrier_eV": 0.35, "work_of_separation_J_per_m2": 0.44, "shortest_distance_across_A": 3.39, "interface_dipole_eV": 1.87}, "standard_errors": {}, "definitions": {"electron_barrier_eV": "The substrate's conduction edge less the Fermi level.", "hole_barrier_eV": "The Fermi level less the substrate's valence edge.", "work_of_separation_J_per_m2": "The energy to part the interface into two relaxed slabs, with the film still strained.", "shortest_distance_across_A": "The shortest distance between an atom of the substrate and one of the film.", "interface_dipole_eV": "How far joining raises the film's levels against the substrate's, from where a common vacuum level puts them."}, "search": ["the learned potential PET-MAD, with D3's dispersion, relaxed 32 placings, and has a work of separation of 0.53 J/m² for this one", "KErS₂(0001) is made neutral by a partly filled outer plane, and ends, before relaxing and in 2 cells of its face, in K, S₂ at 2.2 Å", "YSi₂ ends, before relaxing and in one cell of its face, in YSi₂, YSi₂ at 2.0 Å", "the potential has no spin, and was given Y in place of Er"], "other_endings": [], "bonding": "shortest distance across 3.39 Å (Si–K, the film's atom first); contacts within 1.17 times their covalent radii and 0.7 Å of both atoms' shortest: Si–K 14.6 per nm² at 3.39–3.48 Å", "structure": {"cell_A": [[-1.99, 3.446, 0.0], [-5.969, -3.446, 0.0], [0.0, 0.0, 48.0]], "symbols": "K S S Er Er S S K K S S Er Er S S K K S S Er Er S S K Y Si Si Y Si Si Y Si Si Y Si Si Y Si Si Y Si Si", "substrate_atoms": 24, "positions_from_the_learned_potential_A": [[-4.0, -0.01, 6.95], [-5.97, -1.15, 8.84], [-1.99, -1.15, 8.81], [-1.98, 1.15, 10.31], [-4.0, -2.31, 10.35], [-3.97, 0.01, 11.84], [-0.01, -0.01, 11.84], [-1.99, -1.15, 13.97], [-5.97, -1.15, 13.97], [-3.98, -2.3, 16.14], [-1.99, 1.15, 16.14], [-5.97, -3.45, 17.61], [-3.98, 0.0, 17.61], [-1.99, -1.15, 19.07], [-5.97, -1.15, 19.07], [-1.99, 1.15, 21.24], [-3.98, -2.3, 21.24], [-3.98, 0.0, 23.34], [-1.99, 3.44, 23.33], [-5.99, -1.16, 24.87], [-3.96, 2.3, 24.88], [-1.98, 1.15, 26.38], [-5.98, 1.14, 26.3], [-4.04, -0.04, 28.25], [-4.18, -0.12, 40.77], [-7.12, 0.48, 41.05], [-3.22, 2.73, 41.04], [-1.19, 1.61, 38.96], [-4.14, 2.2, 38.94], [-4.21, -2.43, 38.94], [-4.18, -0.12, 36.88], [-7.16, 0.46, 36.9], [-3.19, 2.75, 36.9], [-1.19, 1.61, 34.88], [-4.17, 2.18, 34.87], [-6.17, 1.03, 34.87], [-4.18, -0.12, 32.81], [-7.14, 0.47, 32.83], [-3.2, 2.75, 32.84], [-1.2, 1.6, 30.94], [-4.14, 2.2, 30.78], [-6.22, 1.0, 30.75]], "relaxed_positions_A": [[-4.0, -0.01, 6.95], [-5.97, -1.15, 8.84], [-1.99, -1.15, 8.81], [-1.98, 1.15, 10.31], [-4.0, -2.31, 10.35], [-3.97, 0.01, 11.84], [-0.01, -0.01, 11.84], [-1.99, -1.15, 13.97], [-5.97, -1.15, 13.97], [-3.98, -2.3, 16.14], [-1.99, 1.15, 16.14], [-5.97, -3.45, 17.61], [-3.98, 0.0, 17.61], [-1.99, -1.15, 19.07], [-5.97, -1.15, 19.07], [-1.99, 1.15, 21.24], [-3.98, -2.3, 21.24], [-3.97, 0.0, 23.43], [-2.0, 3.44, 23.4], [-5.99, -1.16, 24.88], [-3.96, 2.31, 24.9], [-1.97, 1.16, 26.4], [-5.99, 1.14, 26.31], [-4.05, -0.04, 28.19], [-4.18, -0.12, 40.69], [-7.12, 0.48, 40.96], [-3.23, 2.72, 40.96], [-1.2, 1.6, 38.88], [-4.15, 2.2, 38.86], [-4.21, -2.43, 38.86], [-4.18, -0.12, 36.8], [-7.16, 0.45, 36.82], [-3.19, 2.75, 36.82], [-1.19, 1.6, 34.81], [-4.18, 2.17, 34.81], [-6.17, 1.03, 34.81], [-4.18, -0.12, 32.78], [-7.15, 0.46, 32.76], [-3.18, 2.75, 32.78], [-1.19, 1.6, 30.86], [-4.14, 2.2, 30.73], [-6.2, 1.01, 30.7]], "largest_force_eV_per_A": 0.019}, "notes_on_the_results": {"warnings": ["KErS₂'s bare levels, and so the dipole, are those of its partly filled plane, and may be far from a real surface's. So may the line-up, where the crystals hardly bond."]}, "run_times": ["structure search with the learned potential PET-MAD and D3 (42 atoms): 80 s on 16 vCPUs (Intel Xeon).", "r²SCAN+rVV10 potentials and edges of a bulk crystal in our DFT code (4 atoms): 4 s on 16 vCPUs (AMD EPYC).", "HSE06 band edges of a bulk crystal in our DFT code (4 atoms): 20 s on 16 vCPUs (AMD EPYC).", "r²SCAN+rVV10 relaxation of a slab in our DFT code, 3 runs (18 to 42 atoms): 35 to 53 s each on 16 vCPUs (AMD EPYC).", "r²SCAN+rVV10 single point of a slab in our DFT code, 3 runs (18 to 42 atoms): 10 to 58 s each on 16 vCPUs (AMD EPYC)."]}